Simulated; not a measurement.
{"formula": "YMn6In6", "space_group": "Imm2", "property": "altermagnetism and spin splitting", "method": {"name": "r²SCAN", "program": "dft", "known_error": "Its classing of a given order agreed with a second analysis for all 137 antiferromagnets in our tests, so it is as sure as the calculated order and structure."}, "notes": ["The remaining notes are on the crystal's structure and ground state.", "A non-collinear magnetic order, of which none was calculated, may be lower.", "r²SCAN can give a metal moments that are too large, or that the real one lacks, and can choose the wrong order.", "r²SCAN's large moments on Mn made several metals' volumes over 5% too large in our tests."], "values": {"is_altermagnet": false, "largest_spin_moment_within_a_sphere_μB": 3.84, "best_other_order_less_best_altermagnet_meV_per_magnetic_atom": -34}, "structure": {"cell": {"a": 9.403, "b": 9.652, "c": 5.614}, "sites": [["Y", "2a", 0, 0, 0], ["Mn", "4c", 0.2434, 0, 0.4925], ["Mn", "8e", 0.2491, 0.2539, 0.7575], ["In", "4c", 0.3389, 0, 0.9835], ["In", "4d", 0, 0.1708, 0.5056], ["In", "4d", 0, 0.343, 0.0146]], "relaxed_in": "r²SCAN", "starting_structure": "a guess, made by putting other elements into a known structure and scaling its cell"}, "ground_state": {"method": "r²SCAN", "program": "dft", "energy_above_hull_meV_per_atom": 13, "magnetic_order": "antiferromagnetic"}, "notes_on_the_results": {"notes": ["In the calculated order, spins are opposed in all of the Mn1–Mn2 pairs at 2.72 Å and in all of the Mn2–Mn2 pairs at 2.81 Å. An element's sites are numbered as they come in the structure. The real crystal's pattern can be another.", "It isn't an altermagnet, since a translation takes one spin's atoms to the other's, which makes the two spins' bands the same at every k-point. Of the orders that were searched, the best altermagnet lies 34 meV per Mn higher. That compares the best order of each sort on the structure and k-points of the search's rougher runs, and so leaves out what each gains by relaxing.", "The remaining notes are on the crystal's structure and ground state.", "The crystal's relaxation began in space group Immm with 13 atoms in the primitive cell, and didn't keep that symmetry.", "Against the structure on which the magnetic orders were first compared, the lowest one's relaxation shifts atoms by up to 0.12 Å."]}}